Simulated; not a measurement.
{"formula": "Na3ZrF8", "space_group": "Cmcm", "property": "magnetic ground state among collinear orders", "method": {"name": "r²SCAN", "program": "dft", "known_error": "On insulators without a U in our tests, it told rightly whether a magnet has a net moment or is an antiferromagnet in 124 of 135, missed measured ordered moments by 0.4 μB on average, and gave an order to 9 of 22 that really have none. Its competing phases and elements may have used any of our builds. Put on one zero, their energies agreed within 0.13 meV per atom in nine of ten, but about one magnetic run in fifty ended in another state."}, "notes": ["The moments are spins alone, and a site's is that within a sphere whose radius is about 0.4 of its atom's shortest bond.", "A label such as F1 counts that element's sites, in the structure's order.", "Where the moments lie on non-metals, the gap in r²SCAN can be far narrower than a hybrid functional's."], "caution": "Some of these results are doubtful; see the notes after them.", "values": {"magnetic_order": "antiferromagnetic", "kind_of_order_is_decided_in_this_method": true, "net_moment_μB_per_formula_unit": 0.0, "site_moments_μB": {"F1": [0.48, -0.48]}, "list_of_orders": [{"order": "spins opposed in all of the F1–F1 pairs at 2.68 Å and all at 6.53 Å", "energy_meV_per_magnetic_atom": -0.7}, {"order": "spins opposed in all of the F1–F1 pairs at 2.68 Å and half at 6.53 Å", "energy_meV_per_magnetic_atom": -0.7}, {"order": "the ground state's order (spins opposed in all of the F1–F1 pairs at 2.68 Å and none at 6.53 Å)", "energy_meV_per_magnetic_atom": -0.7}, {"order": "spins opposed in half of the F1–F1 pairs at 2.68 Å and half at 6.53 Å", "energy_meV_per_magnetic_atom": -0.3}, {"order": "parallel spins", "energy_meV_per_magnetic_atom": 0}]}, "structure": {"cell": {"a": 7.337, "b": 14.229, "c": 7.096}, "sites": [["Na", "4c", 0, 0.079, 0.25], ["Na", "8g", 0.2316, 0.3908, 0.25], ["Zr", "4c", 0, 0.6431, 0.25], ["F", "8f", 0, 0.0628, 0.5611], ["F", "8f", 0, 0.3669, 0.0349], ["F", "8g", 0.195, 0.741, 0.25], ["F", "8g", 0.2003, 0.5454, 0.25]], "relaxed_in": "r²SCAN", "starting_structure": "a guess, made by putting other elements into another crystal's structure, and relaxing or resizing it with learned potentials"}, "ground_state": {"method": "r²SCAN", "program": "dft", "energy_above_hull_meV_per_atom": 56}, "notes_on_the_results": {"notes": ["By their coarse meshes of k-points, the list's energies can be several meV off.", "The lowest orders that were compared lie within 1 meV per magnetic atom of each other, so in this method the crystal would order only below about 10 K, if at all, unless other pairs of spins couple more strongly.", "Spins are parallel out to 1.99 Å, and opposed in all of the F1–F1 pairs at 2.68 Å.", "This is the lowest state found from 16 collinear starts. The list's distances and energies, per magnetic atom, are from rougher runs with fewer k-points, on the structure relaxed from parallel spins. With the full k-points, and relaxed only where that promised a gain, this state lies 0.7 meV per magnetic atom below parallel spins. Relaxing this order promised next to no gain, so its structure is the one to which the parallel start relaxed. The list leaves out further states, from −0.3 up. The atoms that count as magnetic here are 1/4 of the F."]}}